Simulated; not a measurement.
{"formula": "Rh3ZnGa2", "space_group": "P-3m1", "property": "plasma frequency and Fermi velocity", "method": {"name": "r²SCAN", "program": "The DFT code and BoltzTraP2 26.3.1", "known_error": "In our tests on 28 metals, its plasma frequencies missed the measured ones by 13% in the median and were mostly too high, most of all in the magnets Fe and FeSn, at 1.7 and 2.6 times the measured."}, "notes": ["BoltzTraP2 interpolated the bands from 724 irreducible k-points. The sums over the Fermi surface are at 300 K, without spin–orbit coupling. The plasma frequency is Drude's, unscreened. All electrons are taken to have one mean free path λ, which isn't calculated. Correlations that make electrons heavier are left out."], "caution": "The crystal's structure or ground state is in some doubt; see the notes after the results.", "structure": {"cell": {"a": 4.228, "c": 5.188}, "sites": [["Rh", "1a", 0, 0, 0], ["Rh", "2d", "1/3", "2/3", 0.3255], ["Zn", "1b", 0, 0, 0.5], ["Ga", "2d", "1/3", "2/3", 0.8232]], "relaxed_in": "r²SCAN", "starting_structure": "a guess, made by putting other elements into another crystal's structure, and relaxing or resizing it with learned potentials"}, "values": {"plasma_frequency_eV": 4.92, "rms_fermi_velocity_1e5_m_per_s": 7.56, "resistivity_times_mean_free_path_1e-16_ohm_m2": 17.7, "lowest_plasma_frequency_eV": 4.18, "highest_plasma_frequency_eV": 5.25, "resistivity_times_mean_free_path_along_best_axis_1e-16_ohm_m2": 16.0, "resistivity_times_mean_free_path_along_worst_axis_1e-16_ohm_m2": 22.5}, "ground_state": {"method": "r²SCAN", "program": "dft", "energy_above_hull_meV_per_atom": 0, "magnetic_order": "none"}, "notes_on_the_results": {"notes": ["The plasma frequency is 5.25 eV in the ab plane and 4.18 along c, with a root mean square of 4.92. On their own k-mesh, these sums have 0.22 states per eV and atom at the Fermi level.", "The resistivity times λ is 16.0 × 10⁻¹⁶ Ω m² in the ab plane and 22.5 along c, with a harmonic mean of 17.7.", "The remaining notes are on the crystal's structure and ground state.", "Learned potentials relaxed some other structures of this formula and put them higher, and DFT didn't calculate them, so one may still be lower."]}, "run_times": {"this_property": ["r²SCAN single point with band energies, 4 runs (6 atoms, 486 k-points): from 11 s (bands at 101 k-points) to 20 s (bands at 320 k-points) on 4 vCPUs (AMD EPYC), summing to 65 s.", "r²SCAN single point with band energies (6 atoms, 486 k-points, bands at 724 k-points): 6 s on 16 vCPUs (AMD EPYC).", "BoltzTraP2, band interpolation and Boltzmann transport, 3 runs (6 atoms, 4 bands): from 8 s (101 irreducible k-points) to 12 s (724 irreducible k-points) on 4 vCPUs (AMD EPYC), summing to 31 s.", "Together these used 8.0 vCPU-minutes."]}}